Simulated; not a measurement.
{"formula": "RaYAgTe3", "space_group": "Cmcm", "property": "electric field gradients and quadrupole couplings", "method": {"name": "r²SCAN+rVV10", "program": "dft", "known_error": "In our tests on 74 crystals, 83 quadrupole couplings of various elements lay typically 10% from the measured ones, and within 25% four times in five, though small ones can be far off."}, "notes": ["The gradients are for atoms at rest. Vzz is the tensor's principal value of largest size. A site's number counts its element's sites in the structure's order.", "Spin–orbit coupling is left out, which can move the gradients at and beside Te. In our tests it moved some heavy elements' by next to nothing, and Bi's in Bi₂Se₃ by over half.", "We haven't compared a gradient at Ra with measurement, so the known error doesn't cover it.", "The remaining notes are on the crystal's structure and ground state.", "Nearly all the compounds of Ra from which the hull is built are copies of like elements' compounds, so a missing competing phase is likelier than usual.", "r²SCAN+rVV10 puts Cu's and Ag's filled d levels too high, so such a compound's gap is typically 0.6 to 1.1 eV too narrow, and can close.", "With spin–orbit coupling a gap in r²SCAN+rVV10 is usually too narrow, so it needn't be nearer the real one than the gap without."], "values": {"sites": {"Ag": {"Vzz_1e21_V_per_m2": -1.36, "asymmetry": 0.75, "Vzz_axis": "along c"}, "Ra": {"Vzz_1e21_V_per_m2": -1.08, "asymmetry": 0.62}, "Y": {"Vzz_1e21_V_per_m2": 1.71, "asymmetry": 0.69}, "Te1": {"Vzz_1e21_V_per_m2": -9.7, "asymmetry": 0.33}, "Te2": {"Vzz_1e21_V_per_m2": 12.6, "asymmetry": 0.34}}}, "structure": {"cell": {"a": 4.546, "b": 15.211, "c": 11.486}, "sites": [["Ag", "4c", 0, 0.4664, 0.25], ["Ra", "4c", 0, 0.7534, 0.25], ["Y", "4a", 0, 0, 0], ["Te", "4c", 0, 0.0746, 0.25], ["Te", "8f", 0, 0.3635, 0.0486]], "relaxed_in": "r²SCAN+rVV10", "starting_structure": "a guess, made by putting other elements into another crystal's structure, with its cell estimated from like compounds, by learned potentials and a fit to DFT's volumes"}, "ground_state": {"method": "r²SCAN+rVV10", "program": "dft", "energy_above_hull_meV_per_atom": 0, "magnetic_order": "none"}, "notes_on_the_results": {"notes": ["By Löwdin's projections, Ag's d orbitals hold 9.87 electrons, and dxy + dx²−y² − (dxz + dyz)/2 − dz² is +0.01, with z along the axis of Vzz. These counts move charge from anions to cations, so they compare only between sites with like neighbours, and to about 0.03 electron. A positive imbalance makes Vzz more positive, but uneven p orbitals, which aren't counted, often outweigh it."]}, "run_times": {"this_property": ["r²SCAN+rVV10 single point with electric field gradients (12 atoms, 120 k-points): 56 s on 4 vCPUs (Intel Xeon).", "r²SCAN+rVV10 single point (12 atoms, 120 k-points): 1.7 min on 4 vCPUs (Intel Xeon).", "Together these used 10 vCPU-minutes."]}}